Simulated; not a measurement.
{"series": "Adsorption of compounds of W on Mo(110), with half a layer of O in threefold hollows (2×1)", "what_changes": "the ligands", "about": "These values are gathered from the members' own records, and the series may have further members that aren't given here. A pair of members is compared in the methods that have both. The methods disagree on it if two put it in opposite orders, each by more than any stated margin, and it's otherwise too close to tell if one is within that margin. Signs are counted likewise. A percentage is null where the mean size is within the margin. Agreement between methods doesn't show that they're right.", "quantities": [{"quantity": "adsorption energy, in eV", "methods_and_checks": ["Plane-wave PAW DFT, with one adsorbate in a periodic slab's cell. A learned potential proposed the poses, r²SCAN+rVV10 relaxed the best, and the other functionals took its lowest structure, which they relaxed again on metals and left as it was elsewhere, so another form may be lower in them. Each value is for the lowest structure found in which the adsorbate stays whole, counted from the clean slab and the free adsorbate, and is negative for binding. A member that reacted in every start, or in effect in its lowest structure, is missing. Reactions weren't searched for and no barrier was calculated, so a member with no remark on a lower product may be only metastable too. Members can also differ in their cell, as each one's coverage shows, and unlike surfaces in their slab's thickness and in how fully they're ended."], "members": [{"member": "WCl5", "note": "0.9 per nm²; W bonded to the surface's O at 2.00 Å, with 1 W–Cl bond much stretched; the search also met a lower product of a reaction, at -3.68 eV in r²SCAN+rVV10; its class is unchecked against measurements; its own record has a doubt", "r²SCAN+rVV10": -2.54}, {"member": "WF6", "note": "0.9 per nm²; W bonded to the surface's O at 1.97 Å; its class is unchecked against measurements", "r²SCAN+rVV10": -0.87, "rev-vdW-DF2": -0.42, "vdW-DF2": -0.34}, {"member": "W(CO)6", "note": "0.9 per nm²; C bonded to the surface's Mo at 2.04 Å; the search also met a lower product of a reaction, at -1.42 eV in r²SCAN+rVV10; its class is unchecked against measurements", "r²SCAN+rVV10": -0.92, "rev-vdW-DF2": -0.53, "vdW-DF2": 0.28}, {"member": "W(NtBu)2(NMe2)2", "note": "0.6 per nm²; W bonded to the surface's O at 2.23 Å; its class is unchecked against measurements", "r²SCAN+rVV10": -2.45, "rev-vdW-DF2": -1.94, "vdW-DF2": -1.31}], "agreement": {"margin": 0.05, "all methods": {"on_each_member's_sign": {"agree": 2, "disagree": 1}, "on_each_pair's_order": {"agree": 2, "disagree": 1}}, "rev-vdW-DF2 against r²SCAN+rVV10": {"on_each_member's_sign": {"agree": 3, "disagree": 0}, "on_each_pair's_order": {"agree": 2, "disagree": 0, "too_close_to_tell": 1}, "mean_difference": 0.45, "mean_absolute_difference_as_percent_of_the_mean_size": 31.8, "mean_absolute_difference_in_changes_between_members_as_percent_of_their_mean_size": 7.6}, "vdW-DF2 against r²SCAN+rVV10": {"on_each_member's_sign": {"agree": 2, "disagree": 1}, "on_each_pair's_order": {"agree": 2, "disagree": 0, "too_close_to_tell": 1}, "mean_difference": 0.957, "mean_absolute_difference_as_percent_of_the_mean_size": 67.7, "mean_absolute_difference_in_changes_between_members_as_percent_of_their_mean_size": 42.4}}}]}